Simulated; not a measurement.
{"property": "segregation of a dopant, solute or vacancy to a planar fault", "host": "CdS", "host_structure": "wurtzite", "fault": "I2 stacking fault on (0 0 0 1)", "guest": "interstitial H, at a charge of +1", "series": ["Interstitials at the I2 stacking fault on (0 0 0 1) in wurtzite CdS"], "definition": "A segregation energy is that of the cell with the guest at a site, less that with it at the reference, 11.6 Å from the fault's middle. A negative one means that the fault binds the guest. The cell has a uniform background of opposite charge, and no free carriers. The record is for this charge alone, which needn't be the stable one. The fault is polar: in r²SCAN an electron's potential energy steps by −0.079 eV across it, as the height rises towards the cation face. So a positive guest lies 0.079 eV higher anywhere above the fault, until free carriers screen the step. Its energies are shifted to count from the crystal on the other side, with the repeated cell's own field taken out. Every method takes r²SCAN's step, so they agree more than they otherwise would.", "method": "r²SCAN, with plane waves and PAW, in a fixed periodic cell of 192 sites, in which the faults lie 27 Å apart and the guest 14.4 Å from its images. The learned potential PET-MAD, which knows no charge, relaxed 23 starts, in the empty spheres and bonds near the fault and far from it. r²SCAN relaxed every atom from 15 starts, among them the potential's lowest forms, shaken and without symmetry. The plane waves faded out smoothly about a cutoff of 510 eV, with Gaussian smearing of 0.01 eV, and energies are taken to zero width. The k-mesh was 2×2×1, shifted off Γ. The DFT code's search for lower electronic states ran on each final structure, and included magnetic ones. HSE06 and PBEsol repeated the main sites as single points on r²SCAN's structures, at 480 and 480 eV. The structures were scaled by 0.991 for PBEsol, which brings the pure host to that functional's own volume. There is no spin–orbit coupling, and no vibration or temperature. Neighbours are listed out to 3.10 Å, or to 1.22 times the nearest one's distance if that is more.", "known_errors": "No segregation energy has been checked against a measurement. Wider or longer cells moved ten guests' energies by 0.003 eV (3%) on average, and at most by 0.019. A search with about three times the starts, and harder shakes, changed one of 32 cases drawn at random by over 0.01 eV: an interstitial H, by 0.08. None of those guests had a lone pair.", "segregation_energy_on_the_lowest_site_found_in_the_fault's_own_layers_eV": {"r2SCAN": 0.003, "HSE06": -0.002, "PBEsol": 0.009}, "agreement": "Every method is within 0.01 of zero.", "lowest_site_near_the_fault": {"height_ang": -4.8, "segregation_energy_eV": {"r2SCAN": -0.012, "HSE06": -0.015, "PBEsol": -0.009}}, "sites": [{"height_ang": -0.11, "segregation_energy_eV": {"r2SCAN": 0.098}, "r2SCAN": {"neighbours_ang": "1 S at 1.343, 1 Cd at 2.423", "bader_charge_e": -0.06, "gap_on_a_mesh_that_misses_the_band_edges_eV": 2.03}}, {"height_ang": 1.31, "segregation_energy_eV": {"r2SCAN": 0.091}, "r2SCAN": {"neighbours_ang": "1 S at 1.349, 3 Cd at 2.764, 3 S at 2.939", "bader_charge_e": 0.01, "gap_on_a_mesh_that_misses_the_band_edges_eV": 2.08}}, {"height_ang": -1.41, "segregation_energy_eV": {"r2SCAN": 0.003, "HSE06": -0.002, "PBEsol": 0.009}, "r2SCAN": {"neighbours_ang": "1 S at 1.344, 1 Cd at 2.566", "bader_charge_e": -0.04, "gap_on_a_mesh_that_misses_the_band_edges_eV": 2.08}}, {"height_ang": 2.0, "segregation_energy_eV": {"r2SCAN": 0.126}, "r2SCAN": {"neighbours_ang": "1 S at 1.343, 1 Cd at 2.414", "bader_charge_e": -0.06, "gap_on_a_mesh_that_misses_the_band_edges_eV": 2.03}}, {"height_ang": -2.08, "segregation_energy_eV": {"r2SCAN": 0.07}, "r2SCAN": {"neighbours_ang": "1 S at 1.349, 3 Cd at 2.763, 3 S at 2.938", "bader_charge_e": 0.01, "gap_on_a_mesh_that_misses_the_band_edges_eV": 2.11}}, {"height_ang": 3.25, "segregation_energy_eV": {"r2SCAN": 0.135}, "r2SCAN": {"neighbours_ang": "1 S at 1.343, 1 Cd at 2.433", "bader_charge_e": -0.06, "gap_on_a_mesh_that_misses_the_band_edges_eV": 2.02}}, {"height_ang": -3.53, "segregation_energy_eV": {"r2SCAN": 0.093}, "r2SCAN": {"neighbours_ang": "1 S at 1.343, 1 Cd at 2.414", "bader_charge_e": -0.06, "gap_on_a_mesh_that_misses_the_band_edges_eV": 2.05}}, {"height_ang": -4.8, "segregation_energy_eV": {"r2SCAN": -0.012, "HSE06": -0.015, "PBEsol": -0.009}, "r2SCAN": {"neighbours_ang": "1 S at 1.344, 1 Cd at 2.559", "bader_charge_e": -0.04, "gap_on_a_mesh_that_misses_the_band_edges_eV": 2.11}}, {"height_ang": 5.39, "segregation_energy_eV": {"r2SCAN": 0.15}, "r2SCAN": {"neighbours_ang": "1 S at 1.343, 1 Cd at 2.406", "bader_charge_e": -0.06, "gap_on_a_mesh_that_misses_the_band_edges_eV": 2.03}}, {"height_ang": -11.58, "role": "the reference", "stands_at_eV": 0.0, "r2SCAN": {"neighbours_ang": "1 S at 1.344, 1 Cd at 2.546", "bader_charge_e": -0.04, "gap_on_a_mesh_that_misses_the_band_edges_eV": 2.13}}, {"height_ang": 12.11, "segregation_energy_eV": {"r2SCAN": 0.079}, "r2SCAN": {"neighbours_ang": "1 S at 1.344, 1 Cd at 2.546", "bader_charge_e": -0.04, "gap_on_a_mesh_that_misses_the_band_edges_eV": 2.1}}, {"height_ang": 13.36, "segregation_energy_eV": {"r2SCAN": 0.165}, "r2SCAN": {"neighbours_ang": "1 S at 1.343, 1 Cd at 2.426", "bader_charge_e": -0.06, "gap_on_a_mesh_that_misses_the_band_edges_eV": 2.09}}], "clean_fault_r2SCAN": {"energy_mJ_per_m2": 12.5, "expansion_along_the_normal_ang": 0.011, "volume_for_each_site_ang3": 25.41}, "perfect_crystal_r2SCAN": {"space_group": "P6_3mc (186)", "unstrained_cell_to_which_the_indices_refer": {"a_ang": 4.164, "b_ang": 4.164, "c_ang": 6.765, "alpha": 90.0, "beta": 90.0, "gamma": 120.0}, "bulk_modulus_at_fixed_shape_and_sites_GPa": 60, "unstrained_gap_eV": 1.64}, "structures_r2SCAN": {"about": "The atoms are those nearest the guest, in Å from it, with z along the fault's normal.", "cell_ang": [[12.492, -7.212, 0.0], [0.0, 14.424, 0.0], [-2.082, -1.202, 27.071]], "at_a_height_of_-1.41_ang": ["H 0.000 0.000 0.000", "S -0.001 -0.001 1.344", "Cd -0.001 -0.002 -2.566", "Cd 2.234 1.289 1.907", "Cd -2.236 1.289 1.906", "Cd -0.001 -2.581 1.906", "S -0.001 2.473 -2.440", "S 2.142 -1.238 -2.440", "S -2.144 -1.239 -2.441", "S 2.080 3.623 0.977", "S 4.178 -0.011 0.977", "S -2.082 3.623 0.977", "S 2.097 -3.615 0.977", "S -4.180 -0.011 0.976", "S -2.099 -3.615 0.976", "Cd 2.118 3.614 -1.570", "Cd 4.189 0.027 -1.570", "Cd -2.120 3.614 -1.571", "Cd 2.070 -3.644 -1.571", "Cd -4.191 0.026 -1.571", "Cd -2.072 -3.644 -1.571"], "at_the_reference": ["H 0.000 0.000 0.000", "S -0.001 0.000 1.344", "Cd -0.001 0.001 -2.546", "Cd -0.001 -2.575 1.921", "Cd 2.230 1.288 1.921", "Cd -2.231 1.288 1.921", "S 2.142 1.238 -2.415", "S -0.001 -2.474 -2.415", "S -2.144 1.238 -2.415", "S 2.098 -3.613 1.002", "S 2.079 3.625 1.002", "S 4.178 -0.011 1.002", "S -2.100 -3.613 1.002", "S -4.180 -0.011 1.002", "S -2.080 3.625 1.002", "Cd 4.191 -0.024 -1.544", "Cd 2.074 3.643 -1.544", "Cd 2.116 -3.618 -1.545", "Cd -2.118 -3.618 -1.545", "Cd -2.076 3.643 -1.545", "Cd -4.193 -0.024 -1.545"]}, "run_times": ["r²SCAN relaxation of the perfect crystal, in the DFT code (4 atoms): 13 s on 8 vCPUs (AMD EPYC).", "r²SCAN relaxation of a fault, with single points of it and of the perfect crystal, in the DFT code, 2 runs (16 to 28 atoms): 48 to 84 s each on 16 vCPUs (AMD EPYC).", "a search of a guest's sites and forms on the learned potential PET-MAD (192 atoms): 118 s on 16 vCPUs (Intel Xeon).", "r²SCAN runs of the wide cell without a guest, in the DFT code, 2 runs (192 atoms): 33 to 212 s each on 16 vCPUs (AMD EPYC, Intel Xeon).", "r²SCAN relaxation and single point of a guest at one site, in the DFT code, 15 runs (193 atoms): 624 to 1,807 s each on 16 vCPUs (AMD EPYC, Intel Xeon).", "HSE06 single points on r²SCAN's structures, in the DFT code (193 atoms): 2,944 s on 32 vCPUs (AMD EPYC).", "PBEsol search for the perfect crystal's volume, in the DFT code (4 atoms): 5 s on 8 vCPUs (AMD EPYC).", "PBEsol single points on r²SCAN's structures, in the DFT code, 3 runs (193 atoms): 290 to 414 s each on 16 vCPUs (AMD EPYC, Intel Xeon)."]}